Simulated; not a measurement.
{"series": "Diffusion of Y along interfaces of Ir (fcc)", "what_changes": "the liner or cap", "about": "These values are gathered from the members' own records, and the series may have further members that aren't given here. A pair of members is compared in the methods that have both. The methods disagree on it if two put it in opposite orders, each by more than any stated margin, and it's otherwise too close to tell if one is within that margin. Signs are counted likewise. A percentage is null where the mean size is within the margin. Agreement between methods doesn't show that they're right.", "quantities": [{"quantity": "activation energy in the easiest direction, in eV", "methods_and_checks": ["r²SCAN forms and saddles in the DFT code, from a learned potential's search, with the other methods as single points on those structures, scaled to their own lattices. They're at 0 K, with one defect in a small periodic cell. Each activation energy counts from the lowest state in its own cell, so an interface that binds the mover can have a higher one than the crystal and still carry more. H, B, C, N and O were made to travel only as interstitials. Guests weren't tried inside the liner or cap. This sort missed its lab check, of activation energies along wires' interfaces. Differences between liners or caps were off by 0.39 eV, or 128% of their measured size. Real liners and caps are often amorphous, and ours are crystals."], "members": [{"member": "coincidence interface of Ir(111) with O-terminated α-quartz SiO2(0001)", "note": "For Y in place of Ir, with one Ir vacancy, at the interface: in this narrow cell it can travel through its periodic image, by a closed row of displaced atoms or by leaving a part of itself behind, which is no lone defect's route. Such forms, and the hops whose proposed paths do so, were set aside. For Y in place of Ir, with one Ir vacancy, at the interface: in its lowest form the two sides have sheared by 0.4 Å, which one defect couldn't do to a wide interface, so its energy depends on the cell's coverage.", "r²SCAN": 3.98, "PBEsol": 4.19, "RPBE": 3.82}, {"member": "coincidence interface of Ir(111) with Ti-terminated TiN(111)", "note": "For Y in place of Ir, with one Ir vacancy, at the interface: the host can rebuild around it into a structure that is 0.44 eV lower in r²SCAN, at the relaxations' settings. That was set aside, so its forms here are only metastable, and a route through rebuilt ones might have a lower top.", "r²SCAN": 3.37, "PBEsol": 3.73, "RPBE": 3.15}], "agreement": {"margin": 0.05, "all methods": {"on_each_member's_sign": {"agree": 2, "disagree": 0}, "on_each_pair's_order": {"agree": 1, "disagree": 0}}, "PBEsol against r²SCAN": {"on_each_member's_sign": {"agree": 2, "disagree": 0}, "on_each_pair's_order": {"agree": 1, "disagree": 0}, "mean_difference": 0.285, "mean_absolute_difference_as_percent_of_the_mean_size": 7.8, "mean_absolute_difference_in_changes_between_members_as_percent_of_their_mean_size": 24.6}, "RPBE against r²SCAN": {"on_each_member's_sign": {"agree": 2, "disagree": 0}, "on_each_pair's_order": {"agree": 1, "disagree": 0}, "mean_difference": -0.19, "mean_absolute_difference_as_percent_of_the_mean_size": 5.2, "mean_absolute_difference_in_changes_between_members_as_percent_of_their_mean_size": 9.8}}}, {"quantity": "segregation energy of the lowest state, in eV (negative where it's bound)", "methods_and_checks": ["r²SCAN forms and saddles in the DFT code, from a learned potential's search, with the other methods as single points on those structures, scaled to their own lattices. They're at 0 K, with one defect in a small periodic cell. Each activation energy counts from the lowest state in its own cell, so an interface that binds the mover can have a higher one than the crystal and still carry more. H, B, C, N and O were made to travel only as interstitials. Guests weren't tried inside the liner or cap. This sort missed its lab check, of activation energies along wires' interfaces. Differences between liners or caps were off by 0.39 eV, or 128% of their measured size. Real liners and caps are often amorphous, and ours are crystals."], "members": [{"member": "coincidence interface of Ir(111) with O-terminated α-quartz SiO2(0001)", "note": "For Y in place of Ir, with one Ir vacancy, at the interface: in this narrow cell it can travel through its periodic image, by a closed row of displaced atoms or by leaving a part of itself behind, which is no lone defect's route. Such forms, and the hops whose proposed paths do so, were set aside. For Y in place of Ir, with one Ir vacancy, at the interface: in its lowest form the two sides have sheared by 0.4 Å, which one defect couldn't do to a wide interface, so its energy depends on the cell's coverage.", "r²SCAN": -6.14, "PBEsol": -5.76, "RPBE": -5.59}, {"member": "coincidence interface of Ir(111) with Ti-terminated TiN(111)", "note": "For Y in place of Ir, with one Ir vacancy, at the interface: the host can rebuild around it into a structure that is 0.44 eV lower in r²SCAN, at the relaxations' settings. That was set aside, so its forms here are only metastable, and a route through rebuilt ones might have a lower top.", "r²SCAN": -0.33, "PBEsol": -0.32, "RPBE": -0.31}], "agreement": {"margin": 0.05, "all methods": {"on_each_member's_sign": {"agree": 2, "disagree": 0}, "on_each_pair's_order": {"agree": 1, "disagree": 0}}, "PBEsol against r²SCAN": {"on_each_member's_sign": {"agree": 2, "disagree": 0}, "on_each_pair's_order": {"agree": 1, "disagree": 0}, "mean_difference": 0.195, "mean_absolute_difference_as_percent_of_the_mean_size": 6.0, "mean_absolute_difference_in_changes_between_members_as_percent_of_their_mean_size": 6.4}, "RPBE against r²SCAN": {"on_each_member's_sign": {"agree": 2, "disagree": 0}, "on_each_pair's_order": {"agree": 1, "disagree": 0}, "mean_difference": 0.285, "mean_absolute_difference_as_percent_of_the_mean_size": 8.8, "mean_absolute_difference_in_changes_between_members_as_percent_of_their_mean_size": 9.1}}}, {"quantity": "activation energy in the easiest direction less the perfect crystal's, in eV", "methods_and_checks": ["r²SCAN forms and saddles in the DFT code, from a learned potential's search, with the other methods as single points on those structures, scaled to their own lattices. They're at 0 K, with one defect in a small periodic cell. Each activation energy counts from the lowest state in its own cell, so an interface that binds the mover can have a higher one than the crystal and still carry more. H, B, C, N and O were made to travel only as interstitials. Guests weren't tried inside the liner or cap. This sort missed its lab check, of activation energies along wires' interfaces. Differences between liners or caps were off by 0.39 eV, or 128% of their measured size. Real liners and caps are often amorphous, and ours are crystals."], "members": [{"member": "coincidence interface of Ir(111) with O-terminated α-quartz SiO2(0001)", "note": "For Y in place of Ir, with one Ir vacancy, at the interface: in this narrow cell it can travel through its periodic image, by a closed row of displaced atoms or by leaving a part of itself behind, which is no lone defect's route. Such forms, and the hops whose proposed paths do so, were set aside. For Y in place of Ir, with one Ir vacancy, at the interface: in its lowest form the two sides have sheared by 0.4 Å, which one defect couldn't do to a wide interface, so its energy depends on the cell's coverage.", "r²SCAN": 0.29, "PBEsol": 0.13, "RPBE": 0.35}, {"member": "coincidence interface of Ir(111) with Ti-terminated TiN(111)", "note": "For Y in place of Ir, with one Ir vacancy, at the interface: the host can rebuild around it into a structure that is 0.44 eV lower in r²SCAN, at the relaxations' settings. That was set aside, so its forms here are only metastable, and a route through rebuilt ones might have a lower top.", "r²SCAN": -0.33, "PBEsol": -0.33, "RPBE": -0.31}], "agreement": {"margin": 0.05, "all methods": {"on_each_member's_sign": {"agree": 2, "disagree": 0}, "on_each_pair's_order": {"agree": 1, "disagree": 0}}, "PBEsol against r²SCAN": {"on_each_member's_sign": {"agree": 2, "disagree": 0}, "on_each_pair's_order": {"agree": 1, "disagree": 0}, "mean_difference": -0.08, "mean_absolute_difference_as_percent_of_the_mean_size": 25.8, "mean_absolute_difference_in_changes_between_members_as_percent_of_their_mean_size": 25.8}, "RPBE against r²SCAN": {"on_each_member's_sign": {"agree": 2, "disagree": 0}, "on_each_pair's_order": {"agree": 1, "disagree": 0}, "mean_difference": 0.04, "mean_absolute_difference_as_percent_of_the_mean_size": 12.9, "mean_absolute_difference_in_changes_between_members_as_percent_of_their_mean_size": 6.5}}}, {"quantity": "activation energy of that mover's dilute flux in the easiest direction less the perfect crystal's, in eV (with the segregation energy counted)", "methods_and_checks": ["r²SCAN forms and saddles in the DFT code, from a learned potential's search, with the other methods as single points on those structures, scaled to their own lattices. They're at 0 K, with one defect in a small periodic cell. Each activation energy counts from the lowest state in its own cell, so an interface that binds the mover can have a higher one than the crystal and still carry more. H, B, C, N and O were made to travel only as interstitials. Guests weren't tried inside the liner or cap. This sort missed its lab check, of activation energies along wires' interfaces. Differences between liners or caps were off by 0.39 eV, or 128% of their measured size. Real liners and caps are often amorphous, and ours are crystals."], "members": [{"member": "coincidence interface of Ir(111) with O-terminated α-quartz SiO2(0001)", "note": "For Y in place of Ir, with one Ir vacancy, at the interface: in this narrow cell it can travel through its periodic image, by a closed row of displaced atoms or by leaving a part of itself behind, which is no lone defect's route. Such forms, and the hops whose proposed paths do so, were set aside. For Y in place of Ir, with one Ir vacancy, at the interface: in its lowest form the two sides have sheared by 0.4 Å, which one defect couldn't do to a wide interface, so its energy depends on the cell's coverage.", "r²SCAN": -5.85, "PBEsol": -5.63, "RPBE": -5.24}, {"member": "coincidence interface of Ir(111) with Ti-terminated TiN(111)", "note": "For Y in place of Ir, with one Ir vacancy, at the interface: the host can rebuild around it into a structure that is 0.44 eV lower in r²SCAN, at the relaxations' settings. That was set aside, so its forms here are only metastable, and a route through rebuilt ones might have a lower top.", "r²SCAN": -0.65, "PBEsol": -0.65, "RPBE": -0.63}], "agreement": {"margin": 0.05, "all methods": {"on_each_member's_sign": {"agree": 2, "disagree": 0}, "on_each_pair's_order": {"agree": 1, "disagree": 0}}, "PBEsol against r²SCAN": {"on_each_member's_sign": {"agree": 2, "disagree": 0}, "on_each_pair's_order": {"agree": 1, "disagree": 0}, "mean_difference": 0.11, "mean_absolute_difference_as_percent_of_the_mean_size": 3.4, "mean_absolute_difference_in_changes_between_members_as_percent_of_their_mean_size": 4.2}, "RPBE against r²SCAN": {"on_each_member's_sign": {"agree": 2, "disagree": 0}, "on_each_pair's_order": {"agree": 1, "disagree": 0}, "mean_difference": 0.315, "mean_absolute_difference_as_percent_of_the_mean_size": 9.7, "mean_absolute_difference_in_changes_between_members_as_percent_of_their_mean_size": 11.3}}}]}